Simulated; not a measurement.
{"formula": "SrB2Se6", "space_group": "Cmce", "property": "lattice thermal conductivity", "of": {"temperature_K": 300}, "method": {"name": "harmonic phonons by finite displacements in r²SCAN+rVV10", "program": "Our DFT code for the forces and phonopy 4.13 for the interpolation, with our own scripts for the force constants and sums", "known_error": "In our tests of r²SCAN, 11 of 136 crystals with a measured structure had an imaginary mode, and in 7 crystals whose lowest mode was at 20i to 73i cm⁻¹, VASP's lay within 9 cm⁻¹ of it."}, "notes": ["The remaining notes are on the crystal's structure and ground state.", "The gap in r²SCAN+rVV10 is typically 20 to 30% too narrow, by our tests."], "caution": "Some of these results are doubtful; see the notes after them.", "structure": {"cell": {"a": 12.615, "b": 6.89, "c": 10.098}, "sites": [["Sr", "4a", 0, 0, 0], ["B", "8d", 0.3933, 0, 0], ["Se", "8f", 0, 0.0897, 0.3537], ["Se", "16g", 0.1915, 0.2122, 0.5893]], "relaxed_in": "r²SCAN+rVV10", "starting_structure": "a guess, made by putting other elements into another crystal's structure, and relaxing or resizing it with learned potentials"}, "values": {"conductivity_W_per_m_K": null}, "ground_state": {"method": "r²SCAN+rVV10", "program": "our DFT code", "energy_above_hull_meV_per_atom": 21, "magnetic_order": "none"}, "notes_on_the_results": {"notes": ["No conductivity was calculated, since the Boltzmann equation needs every phonon to be real.", "There are imaginary modes at 1 of the 6 wavevectors that were calculated. The lowest calculated mode is 26i cm⁻¹ at Γ. It has 58% of its kinetic energy on Se and 40% on Sr. Sr moves furthest. So the crystal would distort at 0 K, unless zero-point motion prevents it. Heat can make such a structure stable, which harmonic phonons can't show.", "The remaining notes are on the crystal's structure and ground state.", "The crystal's strongest bonds, judged by their lengths, formed layers before its relaxation, and now form a three-dimensional network."]}, "run_times": {"this_property": ["Our DFT code, r²SCAN+rVV10 single point, 73 runs: from 11 s (18 atoms, 64 k-points) to 2.6 min (36 atoms, 32 k-points) on 16 vCPUs, summing to 66 min.", "Our DFT code, r²SCAN DFPT permittivity and Born charges with their ground state (18 atoms, 48 k-points, further k-points of its own for the field's response): 44 s on 16 vCPUs (Intel Xeon).", "phonopy, phonon spectrum and thermal properties from given force constants (18 atoms): 4 s on 4 vCPUs (AMD EPYC).", "phonopy, phonon density of states from given force constants (18 atoms): 3 s on 4 vCPUs (AMD EPYC).", "Together these used 18 vCPU-hours."]}}